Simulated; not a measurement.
{"reaction": "Ir(MeCp)(cod) + CH3OH → Ir(CH3O)(cod) + MeCpH", "what": "Protolysis in the gas: the CH3O of CH3OH takes the place of MeCp on Ir, and that leaves with its H.", "abbreviations": {"MeCpH": "1-methylcyclopentadiene, C6H8", "MeCp": "methylcyclopentadienyl, C6H7", "cod": "1,5-cyclooctadiene, C8H12"}, "about": "One reaction of two uncharged molecules in the gas. The first is a precursor for atomic layer or chemical vapour deposition, a fragment of one or the product of its earlier exchanges, and the other a co-reactant, etchant, by-product or radical that it may meet. Such reactions run where doses overlap, and are only analogues of those on a surface. The reaction was listed by rule, so the same pair may react faster in another way, and its molecules may never have been made. Each is taken as a monomer, though some, such as BH3 and many of Al's, dimerise. Formulas show which atoms are joined, and no multiple bonds.", "method": {"program": "PySCF 2.15.1, in Gaussian basis sets with density fitting. Elements beyond Kr have scalar-relativistic core potentials, and lighter ones no relativity.", "search": "The learned potential OrbMol-v2 searched each molecule's shapes, conformers and spins. It sought the path from random guesses with the bonds half made, and by drawing the free molecules together, and followed each saddle down on both sides. Isomers of one complex are taken to interconvert freely.", "structures": "The lowest few forms of each molecule and the lowest path's saddles were relaxed in ωB97X-D3(BJ), in def2-TZVP with def2-SVP on C and H. So were that path's intermediates, and the reactants' complex and the deepest one where the potential binds them by over 34 kJ/mol, in one whole spin. That functional also gave the harmonic vibrations (by finite differences), the dipoles, the Mayer bond orders and the Hirshfeld charges, whose free atoms are spherical, spin-restricted Hartree–Fock ones.", "energies": "Single points on those structures in def2-TZVPD, with no counterpoise correction. ωB97M-V is the main method, and each molecule has the spin that is lowest in it. Open shells are unrestricted, and so is a singlet saddle, pair's complex or molecule with a partly filled d shell, where ωB97X-D3(BJ) finds that lower. Those states were tested for stability only in that functional, from which the others start. The d⁰ molecules of Cr, Ru and Os were tested too, unless a doubt says otherwise, but are taken as open shells only where all four functionals prefer that by 8 kJ/mol or more, since exact exchange favours it. Other singlet molecules are restricted and untested. r²SCAN has no exact exchange, and usually puts barriers too low. Spin–orbit coupling is left out, but for the levels of free O, OH and halogen atoms, which are from separate first-order PBE0 runs in our DFT code.", "thermal_terms": "Ideal gases at 1 bar, of rigid rotors with unscaled harmonic vibrations, each in one conformer. The entropy of modes under about 100 cm⁻¹ is damped by Grimme's formula. All the methods share these terms.", "rates": "Transition-state theory from the free reactants over each saddle, with Eckart's tunnelling. That is in series with their meeting, as hard spheres 5 Å across, and with the products' parting, by detailed balance with such a meeting (or for a single product, with its falling apart at kT/h). They're forward rates, in the limit of high pressure, with any complex in a steady state. An error of 10 kJ/mol changes one eightfold at 300 °C. The shared entropies' error can be tenfold too, and isn't in the spread."}, "known_errors": ["Against measurements on small molecules, ωB97M-V missed three of our five marks. Its reaction enthalpies are off by 7 kJ/mol on average (8%) in 27 cases with no transition metal, which passed, and by 20 (24%) in 14 with one, which missed. Its 16 rates of abstraction are off threefold on average, which passed. Its 12 other rates are off twentyfold, and their changes between like cases by 106%, which missed. The worst are its only two of transition metals: Ti(NMe2)4 with NH3 is ten million times too slow, for no known reason, and Fe(CO)4 with H2, which changes spin, 20,000 times too fast. Its 20 activation energies are off by 7 kJ/mol (42%), which missed. In that order CCSD(T), which lacks that Ti case, is off by 6%, 16%, elevenfold, eightfold and 21%. Four more cases have no calculated rate. Nearly all the rates are of silanes and germanes, and none is of Mo, W, Ru, Rh or Ir, nor of an exchange between centres, a silylation, an addition to an oxo or a transfer of O.", "In 47 random cases with a rate, most of them small, a separate search from other random starts gave one over ten times higher in 1 (2%), by 300,000 times, and over ten times lower in 2.", "DFT refines only the potential's lowest saddle for a stage, unless that fails. "], "molecules": {"Ir(MeCp)(cod)": {"spin": "singlet", "reacting_bonds": ["Ir–C 2.20 Å, order 0.47; summed over that group's 5 donor atoms, 1.95"], "charges_e": ["Ir +0.19"], "dipole_D": 1.23, "symmetry_number": 1}, "CH3OH": {"spin": "singlet", "reacting_bonds": ["H–O 0.96 Å, order 0.98"], "dipole_D": 1.78, "symmetry_number": 1}, "Ir(CH3O)(cod)": {"spin": "singlet", "reacting_bonds": ["Ir–O 1.93 Å, order 0.77"], "charges_e": ["Ir +0.30"], "dipole_D": 1.93, "symmetry_number": 1}, "MeCpH": {"spin": "singlet", "reacting_bonds": ["H–C 1.11 Å, order 0.92"], "dipole_D": 0.74, "symmetry_number": 1}}, "reaction_enthalpy_at_298_K_kJ_mol": {"ωB97M-V": 195.6, "PW6B95-D3(BJ)": 186.7, "PBE0-D3(BJ)": 187.5, "r²SCAN-D4": 166.1, "range": "29.5 kJ/mol, 16% of their mean size", "signs": "agree"}, "of_which_zero_point_kJ_mol": -3.8, "reaction_entropy_at_298_K_J_mol_K": 33.0, "ωB97M-V_reaction_free_energy_at_1_bar_kJ_mol": {"100 °C": 183.3, "200 °C": 180.1, "300 °C": 176.9, "400 °C": 173.8}, "paths": [{"whole_spin": "singlet", "tries": 208, "path": "The lowest found. A lower one may exist.", "stages": [{"saddle_between": "the reactants' complex and the products' complex, by descents on the potential, whose saddle is like this one", "imaginary_mode_cm-1": "781i", "enthalpy_over_the_free_reactants_at_298_K_kJ_mol": {"ωB97M-V": 113.1, "PW6B95-D3(BJ)": 110.6, "PBE0-D3(BJ)": 98.7, "r²SCAN-D4": 70.9, "range": "42.2 kJ/mol, 43% of their mean size", "signs": "agree"}, "of_which_zero_point_kJ_mol": -6.5, "entropy_at_298_K_J_mol_K": -176.4, "parting": ["Ir–C 2.30 Å, order 0.42; summed over that group's 5 donor atoms, 0.75", "H–O 1.35 Å, order 0.27"], "forming": ["Ir–O 2.04 Å, order 0.46", "H–C 1.27 Å, order 0.61"], "charge_on_the_first_reactants_atoms_e": 0.06, "structure_Å": "Ir 0.00 0.00 0.00; C 2.29 -2.28 1.28; H 2.85 -1.91 0.41; H 1.65 -3.11 0.95; H 3.01 -2.69 2.01; C 1.48 -1.19 1.91; C 0.47 -1.38 2.94; H 0.48 -2.27 3.58; C 0.11 -0.04 3.41; H -0.63 0.17 4.19; C 0.71 0.89 2.62; H 0.58 1.97 2.66; C 1.58 0.19 1.66; H 2.42 0.65 1.14; C 1.46 0.75 -1.32; H 2.46 0.48 -0.95; C 0.80 1.82 -0.65; H 1.36 2.32 0.15; C -0.25 2.70 -1.29; H 0.21 3.44 -1.97; H -0.72 3.29 -0.48; C -1.33 1.88 -2.01; H -1.09 1.75 -3.08; H -2.29 2.43 -1.99; C -1.52 0.52 -1.35; H -2.50 0.38 -0.88; C -0.84 -0.66 -1.79; H -1.34 -1.61 -1.61; C 0.16 -0.70 -2.93; H 0.65 -1.68 -2.90; H -0.35 -0.64 -3.90; C 1.23 0.40 -2.79; H 0.94 1.31 -3.34; H 2.17 0.06 -3.24; C -2.58 -1.43 0.96; H -2.95 -1.70 -0.05; H -2.90 -2.22 1.65; H -3.06 -0.49 1.26; O -1.17 -1.35 0.98; H -0.49 -1.54 2.13"}], "lowest_complexes_found": [{"what": "the reactants' complex", "enthalpy_over_the_free_reactants_at_298_K_kJ_mol": {"ωB97M-V": -29.4, "PW6B95-D3(BJ)": -27.6, "PBE0-D3(BJ)": -28.3, "r²SCAN-D4": -28.6, "range": "1.8 kJ/mol, 6% of their mean size", "signs": "agree"}, "entropy_at_298_K_J_mol_K": -155.4, "parting": ["Ir–C 2.20 Å, order 0.47; summed over that group's 5 donor atoms, 1.97", "H–O 0.97 Å, order 0.89"], "forming": ["Ir–O 3.61 Å, order 0.03", "H–C 2.63 Å, order 0.02"], "charge_on_the_first_reactants_atoms_e": 0.04}]}], "rates": {"°C": [100, 200, 300, 400], "log10_rate_constant_cm3_per_molecule_and_s": {"ωB97M-V": [-35.2, -29.4, -26.0, -24.1], "PW6B95-D3(BJ)": [-34.0, -28.5, -25.6, -23.9], "PBE0-D3(BJ)": [-34.1, -28.5, -25.0, -23.0], "r²SCAN-D4": [-31.1, -26.1, -22.9, -21.0], "range": [4.1, 3.3, 3.1, 3.1]}, "ωB97M-V_log10_chance_per_collision": [-25.8, -20.1, -16.7, -14.8], "ωB97M-V_limited_at_300_°C_by": "a saddle", "ωB97M-V_tunnelling_factor_at_the_highest_saddle": [1.0, 1.0, 1.0, 1.0]}, "doubts": ["Some of these results are doubtful; see the notes after them."], "notes_on_the_results": {"doubts": ["On the potential the singlet saddle's descent towards the reactants stops in a strained form, about 87 kJ/mol over them. The way between the two wasn't sought, so the barrier may be higher."]}, "run_times": ["search over shapes, conformers and spins, with the learned potential OrbMol-v2, 2 runs (26 to 34 atoms): 109 to 148 s each on 16 vCPUs (AMD EPYC, Intel Xeon).", "ωB97X-D3(BJ) relaxations and vibrations, and single points in four functionals, in PySCF (34 atoms): 7,459 s on 16 vCPUs (Intel Xeon).", "search over shapes, conformers and spins, with the learned potential OrbMol-v2, 2 runs (6 to 14 atoms): 12 to 27 s each on 4 vCPUs (AMD EPYC).", "ωB97X-D3(BJ) relaxations and vibrations, and single points in four functionals, in PySCF, 2 runs (6 to 14 atoms): 31 to 354 s each on 4 vCPUs (AMD EPYC).", "ωB97X-D3(BJ) relaxations and vibrations, and single points in four functionals, in PySCF (26 atoms): 4,211 s on 8 vCPUs (AMD EPYC).", "search for a reaction's path, with the learned potential OrbMol-v2, 2 runs (40 atoms): 3,790 to 3,918 s each on 16 vCPUs (AMD EPYC).", "ωB97X-D3(BJ) saddle search and vibrations, and single points in four functionals, in PySCF (40 atoms): 7,492 s on 16 vCPUs (AMD EPYC).", "ωB97X-D3(BJ) relaxation of a complex, its vibrations, and single points in four functionals, in PySCF (40 atoms): 8,990 s on 16 vCPUs (AMD EPYC)."]}